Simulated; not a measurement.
{"series": "The 180° wall on (110), with the tetragonal pattern reversed and the polar layers in register, moving so that the threefold oxygens pass through the cations' plane, into the next tetrahedron along c, in Hf₀.₅Zr₀.₅O₂ (ordered, in planes that alternate along c), on its own relaxed lattice, with a defect at (0, 0, 0) and (0.25, −0.25, 0.25) of the non-polar parent's cell, in a supercell of 216 sites", "what_changes": "the defect", "about": "These values are gathered from the members' own records, and the series may have further members that aren't given here. A pair of members is compared in the methods that have both. The methods disagree on it if two put it in opposite orders, each by more than any stated margin, and it's otherwise too close to tell if one is within that margin. Signs are counted likewise. A percentage is null where the mean size is within the margin. Agreement between methods doesn't show that they're right.", "quantities": [{"quantity": "the defect's binding energy to the wall, in eV", "methods_and_checks": ["Plane-wave PAW DFT at 0 K in the DFT code. The structures are r²SCAN+rVV10's, and the other methods are single points on those, scaled to their own lattices. No measured binding energy was found. In cells of 1.5 to 2.25 times the area, those of 54 cases in wurtzites changed on average by 7% of their mean size (one more took another form), three in PbTiO₃ by 27% and nine in HfO₂ by 23%."], "members": [{"member": "Al in place of Hf paired with a vacancy of O, with a charge of +1", "note": "The clean barrier in this cell is 20% above that of the same wall in its narrowest cell, for equal areas.", "r²SCAN+rVV10": 0.626, "r²SCAN": 0.667, "PBEsol": 0.607, "LDA": 0.564, "HSE06": 0.736}, {"member": "La in place of Hf paired with a vacancy of O, with a charge of +1", "note": "In 1 of the 6 relaxed structures, which are marked below, a host atom lies over 1 Å from its place in the clean cell, so the defect has changed its form there. Any value that rests on them includes that change, which in so narrow a cell can take in a whole layer of oxygen. Such a layer can be half reversed, so the wall's stated distances are then only nominal, a lower form at one place may have been refused as another's, and one step's barrier isn't like for like with other defects'. The clean barrier in this cell is 20% above that of the same wall in its narrowest cell, for equal areas.", "r²SCAN+rVV10": 1.061, "r²SCAN": 1.123, "PBEsol": 1.002, "LDA": 0.972, "HSE06": 1.24}, {"member": "Y in place of Hf paired with a vacancy of O, with a charge of +1", "note": "The clean barrier in this cell is 20% above that of the same wall in its narrowest cell, for equal areas.", "r²SCAN+rVV10": 0.982, "r²SCAN": 1.016, "PBEsol": 0.918, "LDA": 0.914, "HSE06": 1.094}], "agreement": {"margin": 0.02, "all methods": {"on_each_member's_sign": {"agree": 3, "disagree": 0}, "on_each_pair's_order": {"agree": 3, "disagree": 0}}, "r²SCAN against r²SCAN+rVV10": {"on_each_member's_sign": {"agree": 3, "disagree": 0}, "on_each_pair's_order": {"agree": 3, "disagree": 0}, "mean_difference": 0.0457, "mean_absolute_difference_as_percent_of_the_mean_size": 5.1, "mean_absolute_difference_in_changes_between_members_as_percent_of_their_mean_size": 6.4}, "PBEsol against r²SCAN+rVV10": {"on_each_member's_sign": {"agree": 3, "disagree": 0}, "on_each_pair's_order": {"agree": 3, "disagree": 0}, "mean_difference": -0.0473, "mean_absolute_difference_as_percent_of_the_mean_size": 5.3, "mean_absolute_difference_in_changes_between_members_as_percent_of_their_mean_size": 10.3}, "LDA against r²SCAN+rVV10": {"on_each_member's_sign": {"agree": 3, "disagree": 0}, "on_each_pair's_order": {"agree": 3, "disagree": 0}, "mean_difference": -0.073, "mean_absolute_difference_as_percent_of_the_mean_size": 8.2, "mean_absolute_difference_in_changes_between_members_as_percent_of_their_mean_size": 6.2}, "HSE06 against r²SCAN+rVV10": {"on_each_member's_sign": {"agree": 3, "disagree": 0}, "on_each_pair's_order": {"agree": 3, "disagree": 0}, "mean_difference": 0.134, "mean_absolute_difference_as_percent_of_the_mean_size": 15.0, "mean_absolute_difference_in_changes_between_members_as_percent_of_their_mean_size": 15.9}}}, {"quantity": "the barrier of the step through the defect, as the mean of its two directions, less the clean wall's, in eV", "methods_and_checks": ["Plane-wave PAW DFT at 0 K in the DFT code. The structures are r²SCAN+rVV10's, and the other methods are single points on those, scaled to their own lattices. These barriers are for a periodic cell, and none has been checked against a measurement. In AlN eight defects' effects on one changed by 100% of their mean size, on average, in a cell of twice the area."], "members": [{"member": "Al in place of Hf paired with a vacancy of O, with a charge of +1", "note": "The clean barrier in this cell is 20% above that of the same wall in its narrowest cell, for equal areas. Switching carries one part of the defect along, and a wall that leaves it behind wasn't calculated.", "r²SCAN": 0.245, "PBEsol": 0.258, "LDA": 0.309, "HSE06": 0.229}, {"member": "Y in place of Hf paired with a vacancy of O, with a charge of +1", "note": "The clean barrier in this cell is 20% above that of the same wall in its narrowest cell, for equal areas. Band 3 has more humps than its images resolve, so a lower form or path may have been missed. Switching carries one part of the defect along, and a wall that leaves it behind wasn't calculated.", "PBEsol": 0.373, "LDA": 0.403, "HSE06": 0.45}]}, {"quantity": "the highest climb to pass the defect, in the harder direction, less the clean wall's barrier, in eV", "methods_and_checks": ["Plane-wave PAW DFT at 0 K in the DFT code. The structures are r²SCAN+rVV10's, and the other methods are single points on those, scaled to their own lattices. These barriers are for a periodic cell, and none has been checked against a measurement. In AlN eight defects' effects on one changed by 100% of their mean size, on average, in a cell of twice the area."], "members": [{"member": "Al in place of Hf paired with a vacancy of O, with a charge of +1", "note": "The clean barrier in this cell is 20% above that of the same wall in its narrowest cell, for equal areas. Switching carries one part of the defect along, and a wall that leaves it behind wasn't calculated.", "r²SCAN+rVV10": 0.626, "r²SCAN": 0.667, "PBEsol": 0.608, "LDA": 0.564, "HSE06": 0.737}, {"member": "La in place of Hf paired with a vacancy of O, with a charge of +1", "note": "In 1 of the 6 relaxed structures, which are marked below, a host atom lies over 1 Å from its place in the clean cell, so the defect has changed its form there. Any value that rests on them includes that change, which in so narrow a cell can take in a whole layer of oxygen. Such a layer can be half reversed, so the wall's stated distances are then only nominal, a lower form at one place may have been refused as another's, and one step's barrier isn't like for like with other defects'. The clean barrier in this cell is 20% above that of the same wall in its narrowest cell, for equal areas. Band 2 has a well on its way. Between its images the highest climbs, upwards and downwards, are 0.02 and 0.92 eV in r²SCAN+rVV10, while the other values count only its top and its ends. Switching carries one part of the defect along, and a wall that leaves it behind wasn't calculated.", "r²SCAN+rVV10": 1.061, "r²SCAN": 1.124, "PBEsol": 1.002, "LDA": 0.972, "HSE06": 1.242}, {"member": "Y in place of Hf paired with a vacancy of O, with a charge of +1", "note": "The clean barrier in this cell is 20% above that of the same wall in its narrowest cell, for equal areas. Band 3 has more humps than its images resolve, so a lower form or path may have been missed. Switching carries one part of the defect along, and a wall that leaves it behind wasn't calculated.", "r²SCAN+rVV10": 0.982, "r²SCAN": 1.017, "PBEsol": 0.919, "LDA": 0.914, "HSE06": 1.095}], "agreement": {"margin": 0.02, "all methods": {"on_each_member's_sign": {"agree": 3, "disagree": 0}, "on_each_pair's_order": {"agree": 3, "disagree": 0}}, "r²SCAN against r²SCAN+rVV10": {"on_each_member's_sign": {"agree": 3, "disagree": 0}, "on_each_pair's_order": {"agree": 3, "disagree": 0}, "mean_difference": 0.0463, "mean_absolute_difference_as_percent_of_the_mean_size": 5.2, "mean_absolute_difference_in_changes_between_members_as_percent_of_their_mean_size": 6.4}, "PBEsol against r²SCAN+rVV10": {"on_each_member's_sign": {"agree": 3, "disagree": 0}, "on_each_pair's_order": {"agree": 3, "disagree": 0}, "mean_difference": -0.0467, "mean_absolute_difference_as_percent_of_the_mean_size": 5.2, "mean_absolute_difference_in_changes_between_members_as_percent_of_their_mean_size": 10.3}, "LDA against r²SCAN+rVV10": {"on_each_member's_sign": {"agree": 3, "disagree": 0}, "on_each_pair's_order": {"agree": 3, "disagree": 0}, "mean_difference": -0.073, "mean_absolute_difference_as_percent_of_the_mean_size": 8.2, "mean_absolute_difference_in_changes_between_members_as_percent_of_their_mean_size": 6.2}, "HSE06 against r²SCAN+rVV10": {"on_each_member's_sign": {"agree": 3, "disagree": 0}, "on_each_pair's_order": {"agree": 3, "disagree": 0}, "mean_difference": 0.135, "mean_absolute_difference_as_percent_of_the_mean_size": 15.2, "mean_absolute_difference_in_changes_between_members_as_percent_of_their_mean_size": 16.1}}}]}